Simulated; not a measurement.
{"series": "Wet etching by water, helped by F⁻, with 3 further water molecules: Si–OSiH₃, with OH or CH₃ on the centre", "what_changes": "the number of CH₃ groups on the centre", "about": "These values are gathered from the members' own records, and the series may have further members that aren't given here. A pair of members is compared in the methods that have both. The methods disagree on it if two put it in opposite orders, each by more than any stated margin, and it's otherwise too close to tell if one is within that margin. Signs are counted likewise. A percentage is null where the mean size is within the margin. Agreement between methods doesn't show that they're right.", "quantities": [{"quantity": "the free-energy barrier at 25 °C, in kJ/mol, as the largest rise from the separate reactants, their complex or an intermediate", "methods_and_checks": ["Each cluster is a free molecule, whose name gives the bond that breaks after a dash, or as atoms 1 and 2 of its SMILES, and one step's rate isn't a film's etch rate. The functionals' values are def2-TZVPD single points by PySCF 2.15.1, in SMD water unless another continuum is named, on B3LYP-D4's structures, which a learned potential proposed, and with B3LYP-D4's vibrations. Any CCSD(T) is Psi4 1.11's DLPNO, with MP2's correction to the basis limit and ωB97M-V's solvation. The separate reactants are the cluster alone, and the etchant with its waters, each at 1 mol/L but for water, which is pure. Every method's barrier is along the path whose top is the lowest found by ωB97M-V, though it may start from a minimum beside that path, and every method's highest free energy is on that same path, which needn't be the lowest by the other methods. These calculations missed their check against measurements. ωB97M-V's barriers are 13 kJ/mol (17%) off on average for molecules in water, and order 49 of 53 clearly different pairs rightly, but its differences are about as far off as the measured ones are large. Against films' etch rates it's 27 kJ/mol (30%) off for Si, Ge and their compounds, and 44 (54%) too low for metals' oxides. It orders only 24 of 35 clear pairs of films rightly, and wrongly makes nitride faster than silica in dilute HF, and Ge slower than Si in H₂O₂.", "Water's own path also runs in such a bath, so a barrier above water's doesn't mean that this etchant slows the step."], "members": [{"member": "Si(OH)₃–OSiH₃", "note": "Associative.", "ωB97M-V": 85.3, "PBE0-D3(BJ)": 86.9, "r²SCAN-D4": 79.0, "LC-ωPBE-D3(BJ)": 92.5, "CCSD(T)": 94.8, "ωB97M-V in C-PCM": 78.4}, {"member": "Si(CH₃)(OH)₂–OSiH₃", "note": "Associative.", "ωB97M-V": 103.3, "PBE0-D3(BJ)": 103.4, "r²SCAN-D4": 93.7, "LC-ωPBE-D3(BJ)": 110.1, "ωB97M-V in C-PCM": 96.0}, {"member": "Si(CH₃)₃–OSiH₃", "note": "Direct.", "ωB97M-V": 131.6, "PBE0-D3(BJ)": 133.0, "r²SCAN-D4": 127.0, "LC-ωPBE-D3(BJ)": 138.3, "ωB97M-V in C-PCM": 125.3}], "agreement": {"margin": 4.0, "all methods": {"on_each_member's_sign": {"agree": 3, "disagree": 0}, "on_each_pair's_order": {"agree": 3, "disagree": 0}}, "PBE0-D3(BJ) against ωB97M-V": {"on_each_member's_sign": {"agree": 3, "disagree": 0}, "on_each_pair's_order": {"agree": 3, "disagree": 0}, "mean_difference": 1.03, "mean_absolute_difference_as_percent_of_the_mean_size": 1.0, "mean_absolute_difference_in_changes_between_members_as_percent_of_their_mean_size": 3.2}, "r²SCAN-D4 against ωB97M-V": {"on_each_member's_sign": {"agree": 3, "disagree": 0}, "on_each_pair's_order": {"agree": 3, "disagree": 0}, "mean_difference": -6.83, "mean_absolute_difference_as_percent_of_the_mean_size": 6.4, "mean_absolute_difference_in_changes_between_members_as_percent_of_their_mean_size": 10.8}, "LC-ωPBE-D3(BJ) against ωB97M-V": {"on_each_member's_sign": {"agree": 3, "disagree": 0}, "on_each_pair's_order": {"agree": 3, "disagree": 0}, "mean_difference": 6.9, "mean_absolute_difference_as_percent_of_the_mean_size": 6.5, "mean_absolute_difference_in_changes_between_members_as_percent_of_their_mean_size": 1.1}, "ωB97M-V in C-PCM against ωB97M-V": {"on_each_member's_sign": {"agree": 3, "disagree": 0}, "on_each_pair's_order": {"agree": 3, "disagree": 0}, "mean_difference": -6.83, "mean_absolute_difference_as_percent_of_the_mean_size": 6.4, "mean_absolute_difference_in_changes_between_members_as_percent_of_their_mean_size": 2.2}}}, {"quantity": "the path's highest free energy above the separate reactants at 25 °C, in kJ/mol", "methods_and_checks": ["Each cluster is a free molecule, whose name gives the bond that breaks after a dash, or as atoms 1 and 2 of its SMILES, and one step's rate isn't a film's etch rate. The functionals' values are def2-TZVPD single points by PySCF 2.15.1, in SMD water unless another continuum is named, on B3LYP-D4's structures, which a learned potential proposed, and with B3LYP-D4's vibrations. Any CCSD(T) is Psi4 1.11's DLPNO, with MP2's correction to the basis limit and ωB97M-V's solvation. The separate reactants are the cluster alone, and the etchant with its waters, each at 1 mol/L but for water, which is pure. Every method's barrier is along the path whose top is the lowest found by ωB97M-V, though it may start from a minimum beside that path, and every method's highest free energy is on that same path, which needn't be the lowest by the other methods. These calculations missed their check against measurements. ωB97M-V's barriers are 13 kJ/mol (17%) off on average for molecules in water, and order 49 of 53 clearly different pairs rightly, but its differences are about as far off as the measured ones are large. Against films' etch rates it's 27 kJ/mol (30%) off for Si, Ge and their compounds, and 44 (54%) too low for metals' oxides. It orders only 24 of 35 clear pairs of films rightly, and wrongly makes nitride faster than silica in dilute HF, and Ge slower than Si in H₂O₂.", "Water's own path also runs in such a bath, so a barrier above water's doesn't mean that this etchant slows the step."], "members": [{"member": "Si(OH)₃–OSiH₃", "ωB97M-V": 85.3, "PBE0-D3(BJ)": 86.9, "r²SCAN-D4": 79.0, "LC-ωPBE-D3(BJ)": 92.5, "CCSD(T)": 94.8, "ωB97M-V in C-PCM": 78.4}, {"member": "Si(CH₃)(OH)₂–OSiH₃", "ωB97M-V": 103.3, "PBE0-D3(BJ)": 103.4, "r²SCAN-D4": 93.7, "LC-ωPBE-D3(BJ)": 110.1, "ωB97M-V in C-PCM": 96.0}, {"member": "Si(CH₃)₃–OSiH₃", "ωB97M-V": 131.6, "PBE0-D3(BJ)": 133.0, "r²SCAN-D4": 127.0, "LC-ωPBE-D3(BJ)": 138.3, "ωB97M-V in C-PCM": 125.3}], "agreement": {"margin": 4.0, "all methods": {"on_each_member's_sign": {"agree": 3, "disagree": 0}, "on_each_pair's_order": {"agree": 3, "disagree": 0}}, "PBE0-D3(BJ) against ωB97M-V": {"on_each_member's_sign": {"agree": 3, "disagree": 0}, "on_each_pair's_order": {"agree": 3, "disagree": 0}, "mean_difference": 1.03, "mean_absolute_difference_as_percent_of_the_mean_size": 1.0, "mean_absolute_difference_in_changes_between_members_as_percent_of_their_mean_size": 3.2}, "r²SCAN-D4 against ωB97M-V": {"on_each_member's_sign": {"agree": 3, "disagree": 0}, "on_each_pair's_order": {"agree": 3, "disagree": 0}, "mean_difference": -6.83, "mean_absolute_difference_as_percent_of_the_mean_size": 6.4, "mean_absolute_difference_in_changes_between_members_as_percent_of_their_mean_size": 10.8}, "LC-ωPBE-D3(BJ) against ωB97M-V": {"on_each_member's_sign": {"agree": 3, "disagree": 0}, "on_each_pair's_order": {"agree": 3, "disagree": 0}, "mean_difference": 6.9, "mean_absolute_difference_as_percent_of_the_mean_size": 6.5, "mean_absolute_difference_in_changes_between_members_as_percent_of_their_mean_size": 1.1}, "ωB97M-V in C-PCM against ωB97M-V": {"on_each_member's_sign": {"agree": 3, "disagree": 0}, "on_each_pair's_order": {"agree": 3, "disagree": 0}, "mean_difference": -6.83, "mean_absolute_difference_as_percent_of_the_mean_size": 6.4, "mean_absolute_difference_in_changes_between_members_as_percent_of_their_mean_size": 2.2}}}]}